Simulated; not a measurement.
{"series": "Diffusion of the Si vacancy along grain boundaries of CoSi2 (fluorite)", "what_changes": "the boundary", "about": "These values are gathered from the members' own records, and the series may have further members that aren't given here. A pair of members is compared in the methods that have both. The methods disagree on it if two put it in opposite orders, each by more than any stated margin, and it's otherwise too close to tell if one is within that margin. Signs are counted likewise. A percentage is null where the mean size is within the margin. Agreement between methods doesn't show that they're right.", "quantities": [{"quantity": "migration barrier in the easiest direction, in eV", "methods_and_checks": ["r²SCAN forms and saddles in the DFT code, from a learned potential's search, with the other methods as single points on those structures, scaled to their own lattices. They're at 0 K, with one defect in a small periodic cell. Each migration barrier counts from the lowest state in its own cell, so a boundary that binds the mover can have a higher one than the crystal and still carry more. A migration barrier leaves out the cost of forming the defect. Antisites weren't sought beside a guest, while one of the host's own defects stands for any small group that was found with that atom less or more. Too few measurements could be compared to pass or fail our migration barriers in conducting compounds. The mean error of r²SCAN was 1.56 eV for 3 loosely measured activation energies of guests in films of TiN (205% of their size, with all of ours too high). Such measurements disagree widely, and a film may have open gaps between its grains. "], "members": [{"member": "Σ3 (112)[1-10] symmetric tilt boundary", "r²SCAN": 1.06, "PBEsol": 1.05, "RPBE": 0.93}, {"member": "Σ9 (221)[1-10] symmetric tilt boundary", "r²SCAN": 1.6, "PBEsol": 1.53, "RPBE": 1.44}, {"member": "Σ11 (113)[1-10] symmetric tilt boundary", "note": "At the boundary its lowest form is Co on Si and an empty site of Co, which in r²SCAN is 0.11 eV under the lowest listed one with no antisite.", "r²SCAN": 1.65, "PBEsol": 1.31, "RPBE": 1.29}, {"member": "Σ5 (310)[001] symmetric tilt boundary", "note": "At the boundary its lowest form is Si on Co and an empty site of Co, which in r²SCAN is 0.13 eV under the lowest listed one with no antisite.", "r²SCAN": 1.83, "PBEsol": 1.63, "RPBE": 1.5}], "agreement": {"margin": 0.05, "all methods": {"on_each_member's_sign": {"agree": 4, "disagree": 0}, "on_each_pair's_order": {"agree": 5, "disagree": 0, "too_close_to_tell": 1}}, "PBEsol against r²SCAN": {"on_each_member's_sign": {"agree": 4, "disagree": 0}, "on_each_pair's_order": {"agree": 5, "disagree": 0, "too_close_to_tell": 1}, "mean_difference": -0.155, "mean_absolute_difference_as_percent_of_the_mean_size": 10.1, "mean_absolute_difference_in_changes_between_members_as_percent_of_their_mean_size": 47.5}, "RPBE against r²SCAN": {"on_each_member's_sign": {"agree": 4, "disagree": 0}, "on_each_pair's_order": {"agree": 5, "disagree": 0, "too_close_to_tell": 1}, "mean_difference": -0.245, "mean_absolute_difference_as_percent_of_the_mean_size": 16.0, "mean_absolute_difference_in_changes_between_members_as_percent_of_their_mean_size": 36.4}}}, {"quantity": "segregation energy of the lowest state, in eV (negative where it's bound)", "methods_and_checks": ["r²SCAN forms and saddles in the DFT code, from a learned potential's search, with the other methods as single points on those structures, scaled to their own lattices. They're at 0 K, with one defect in a small periodic cell. Each migration barrier counts from the lowest state in its own cell, so a boundary that binds the mover can have a higher one than the crystal and still carry more. A migration barrier leaves out the cost of forming the defect. Antisites weren't sought beside a guest, while one of the host's own defects stands for any small group that was found with that atom less or more. Too few measurements could be compared to pass or fail our migration barriers in conducting compounds. The mean error of r²SCAN was 1.56 eV for 3 loosely measured activation energies of guests in films of TiN (205% of their size, with all of ours too high). Such measurements disagree widely, and a film may have open gaps between its grains. The perfect crystal's energy, from which a segregation energy counts, is corrected to a cell of 324 sites, by r²SCAN's change there, in every method. "], "members": [{"member": "Σ3 (112)[1-10] symmetric tilt boundary", "r²SCAN": -0.78, "PBEsol": -0.81, "RPBE": -0.64}, {"member": "Σ9 (221)[1-10] symmetric tilt boundary", "r²SCAN": -1.37, "PBEsol": -1.46, "RPBE": -1.23}, {"member": "Σ11 (113)[1-10] symmetric tilt boundary", "note": "At the boundary its lowest form is Co on Si and an empty site of Co, which in r²SCAN is 0.11 eV under the lowest listed one with no antisite.", "r²SCAN": -1.65, "PBEsol": -1.54, "RPBE": -1.29}, {"member": "Σ5 (310)[001] symmetric tilt boundary", "note": "At the boundary its lowest form is Si on Co and an empty site of Co, which in r²SCAN is 0.13 eV under the lowest listed one with no antisite.", "r²SCAN": -1.69, "PBEsol": -1.45, "RPBE": -1.25}], "agreement": {"margin": 0.05, "all methods": {"on_each_member's_sign": {"agree": 4, "disagree": 0}, "on_each_pair's_order": {"agree": 4, "disagree": 0, "too_close_to_tell": 2}}, "PBEsol against r²SCAN": {"on_each_member's_sign": {"agree": 4, "disagree": 0}, "on_each_pair's_order": {"agree": 4, "disagree": 0, "too_close_to_tell": 2}, "mean_difference": 0.0575, "mean_absolute_difference_as_percent_of_the_mean_size": 8.6, "mean_absolute_difference_in_changes_between_members_as_percent_of_their_mean_size": 37.5}, "RPBE against r²SCAN": {"on_each_member's_sign": {"agree": 4, "disagree": 0}, "on_each_pair's_order": {"agree": 4, "disagree": 0, "too_close_to_tell": 2}, "mean_difference": 0.27, "mean_absolute_difference_as_percent_of_the_mean_size": 19.7, "mean_absolute_difference_in_changes_between_members_as_percent_of_their_mean_size": 37.2}}}, {"quantity": "migration barrier in the easiest direction less the perfect crystal's, in eV", "methods_and_checks": ["r²SCAN forms and saddles in the DFT code, from a learned potential's search, with the other methods as single points on those structures, scaled to their own lattices. They're at 0 K, with one defect in a small periodic cell. Each migration barrier counts from the lowest state in its own cell, so a boundary that binds the mover can have a higher one than the crystal and still carry more. A migration barrier leaves out the cost of forming the defect. Antisites weren't sought beside a guest, while one of the host's own defects stands for any small group that was found with that atom less or more. Too few measurements could be compared to pass or fail our migration barriers in conducting compounds. The mean error of r²SCAN was 1.56 eV for 3 loosely measured activation energies of guests in films of TiN (205% of their size, with all of ours too high). Such measurements disagree widely, and a film may have open gaps between its grains. "], "members": [{"member": "Σ3 (112)[1-10] symmetric tilt boundary", "r²SCAN": -0.86, "PBEsol": -0.68, "RPBE": -0.71}, {"member": "Σ9 (221)[1-10] symmetric tilt boundary", "r²SCAN": -0.31, "PBEsol": -0.2, "RPBE": -0.21}, {"member": "Σ11 (113)[1-10] symmetric tilt boundary", "note": "At the boundary its lowest form is Co on Si and an empty site of Co, which in r²SCAN is 0.11 eV under the lowest listed one with no antisite.", "r²SCAN": -0.27, "PBEsol": -0.42, "RPBE": -0.35}, {"member": "Σ5 (310)[001] symmetric tilt boundary", "note": "At the boundary its lowest form is Si on Co and an empty site of Co, which in r²SCAN is 0.13 eV under the lowest listed one with no antisite.", "r²SCAN": -0.08, "PBEsol": -0.1, "RPBE": -0.14}], "agreement": {"margin": 0.05, "all methods": {"on_each_member's_sign": {"agree": 4, "disagree": 0}, "on_each_pair's_order": {"agree": 5, "disagree": 0, "too_close_to_tell": 1}}, "PBEsol against r²SCAN": {"on_each_member's_sign": {"agree": 4, "disagree": 0}, "on_each_pair's_order": {"agree": 5, "disagree": 0, "too_close_to_tell": 1}, "mean_difference": 0.03, "mean_absolute_difference_as_percent_of_the_mean_size": 30.3, "mean_absolute_difference_in_changes_between_members_as_percent_of_their_mean_size": 47.1}, "RPBE against r²SCAN": {"on_each_member's_sign": {"agree": 4, "disagree": 0}, "on_each_pair's_order": {"agree": 5, "disagree": 0, "too_close_to_tell": 1}, "mean_difference": 0.0275, "mean_absolute_difference_as_percent_of_the_mean_size": 25.7, "mean_absolute_difference_in_changes_between_members_as_percent_of_their_mean_size": 35.7}}}, {"quantity": "activation energy of that mover's dilute flux in the easiest direction less the perfect crystal's, in eV (with the segregation energy counted)", "methods_and_checks": ["r²SCAN forms and saddles in the DFT code, from a learned potential's search, with the other methods as single points on those structures, scaled to their own lattices. They're at 0 K, with one defect in a small periodic cell. Each migration barrier counts from the lowest state in its own cell, so a boundary that binds the mover can have a higher one than the crystal and still carry more. A migration barrier leaves out the cost of forming the defect. Antisites weren't sought beside a guest, while one of the host's own defects stands for any small group that was found with that atom less or more. Too few measurements could be compared to pass or fail our migration barriers in conducting compounds. The mean error of r²SCAN was 1.56 eV for 3 loosely measured activation energies of guests in films of TiN (205% of their size, with all of ours too high). Such measurements disagree widely, and a film may have open gaps between its grains. The perfect crystal's energy, from which a segregation energy counts, is corrected to a cell of 324 sites, by r²SCAN's change there, in every method. "], "members": [{"member": "Σ3 (112)[1-10] symmetric tilt boundary", "r²SCAN": -1.63, "PBEsol": -1.49, "RPBE": -1.34}, {"member": "Σ9 (221)[1-10] symmetric tilt boundary", "r²SCAN": -1.68, "PBEsol": -1.65, "RPBE": -1.43}, {"member": "Σ11 (113)[1-10] symmetric tilt boundary", "note": "At the boundary its lowest form is Co on Si and an empty site of Co, which in r²SCAN is 0.11 eV under the lowest listed one with no antisite.", "r²SCAN": -1.92, "PBEsol": -1.96, "RPBE": -1.64}, {"member": "Σ5 (310)[001] symmetric tilt boundary", "note": "At the boundary its lowest form is Si on Co and an empty site of Co, which in r²SCAN is 0.13 eV under the lowest listed one with no antisite.", "r²SCAN": -1.77, "PBEsol": -1.54, "RPBE": -1.39}], "agreement": {"margin": 0.05, "all methods": {"on_each_member's_sign": {"agree": 4, "disagree": 0}, "on_each_pair's_order": {"agree": 3, "disagree": 1, "too_close_to_tell": 2}}, "PBEsol against r²SCAN": {"on_each_member's_sign": {"agree": 4, "disagree": 0}, "on_each_pair's_order": {"agree": 3, "disagree": 1, "too_close_to_tell": 2}, "mean_difference": 0.09, "mean_absolute_difference_as_percent_of_the_mean_size": 6.3, "mean_absolute_difference_in_changes_between_members_as_percent_of_their_mean_size": 95.8}, "RPBE against r²SCAN": {"on_each_member's_sign": {"agree": 4, "disagree": 0}, "on_each_pair's_order": {"agree": 3, "disagree": 0, "too_close_to_tell": 3}, "mean_difference": 0.3, "mean_absolute_difference_as_percent_of_the_mean_size": 17.1, "mean_absolute_difference_in_changes_between_members_as_percent_of_their_mean_size": 41.7}}}]}